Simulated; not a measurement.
{"material": "amorphous Si₇₈La₂₂ oxynitride with 12% N", "family": "silicate, aluminate and oxynitride glasses", "design": {"Al": 0, "Mg": 0, "Sr": 0, "La": 22, "Y": 0, "Sc": 0, "Ta": 0, "Ti": 0, "nitrogen": 12}, "nominal_atomic_percent": {"Si": 28.03, "La": 7.91, "O": 56.38, "N": 7.69}, "method": "One small cell of this glass, which a learned potential quenched from the melt. r²SCAN in the DFT code relaxed the atoms without spin, in a cell whose volume the potential had set, and HSE06 was run on the result. A gap lies between a cell's highest filled and lowest empty levels at Γ, so tail and defect states count. The formation energy is from the elements' crystals and O₂ and N₂ molecules, with no correction. The quench is many orders of magnitude faster than any real melt's, and the glass has no hydrogen or pores, so a deposited film may be denser or lighter. This composition may crystallise, unmix or lose nitrogen when it is really melted.", "check_against_measurements": "None of these values has been checked against measurements.", "atoms_in_the_cell": {"La": 6, "N": 6, "O": 44, "Si": 22}, "shows_crystalline_order": false, "formation_energy_ev_per_atom": -2.804, "r2scan_gap_ev": 3.935, "hse06_gap_ev": 4.904, "relaxation": {"converged": true, "steps": 18, "energy_change_ev": -0.229, "largest_force_left_ev_per_angstrom": 0.057}, "structure_from_the_learned_potential": {"cubic_cell_side_angstrom": 10.407, "positions_angstrom": {"La": [[9.171, 9.807, 1.457], [6.097, 1.18, 0.129], [1.192, 7.098, 9.424], [2.612, 3.15, 4.077], [3.568, 9.786, 5.208], [9.017, 6.451, 6.982]], "N": [[3.863, 0.172, 0.804], [2.848, 7.872, 0.861], [7.87, 4.351, 6.621], [4.353, 7.541, 4.22], [4.377, 3.621, 8.092], [1.668, 7.252, 3.507]], "O": [[6.73, 10.3, 1.939], [6.954, 1.734, 3.769], [2.249, 9.511, 9.242], [0.223, 7.957, 1.224], [9.429, 2.206, 7.111], [5.597, 3.177, 5.577], [4.741, 8.746, 9.357], [5.768, 5.663, 5.647], [8.319, 3.394, 9.232], [4.901, 7.942, 6.765], [0.922, 1.942, 5.092], [2.671, 1.734, 9.184], [0.442, 0.889, 10.186], [1.456, 9.092, 5.482], [1.658, 9.834, 2.364], [9.891, 5.445, 9.024], [8.2, 9.689, 3.849], [6.1, 5.934, 1.652], [0.777, 6.7, 6.344], [7.295, 4.263, 3.872], [0.983, 0.629, 7.527], [3.989, 1.59, 6.862], [6.717, 2.097, 7.716], [5.095, 3.612, 2.717], [4.56, 4.385, 0.209], [5.716, 9.985, 4.579], [7.854, 10.062, 9.783], [3.508, 5.555, 2.374], [0.083, 3.522, 0.383], [1.661, 3.108, 7.203], [8.536, 5.247, 0.878], [2.897, 5.188, 4.803], [9.625, 7.718, 4.742], [7.063, 2.805, 1.369], [6.999, 8.024, 8.149], [5.297, 6.161, 8.765], [7.665, 7.649, 0.232], [2.726, 5.546, 9.017], [9.476, 8.174, 8.696], [3.449, 1.028, 3.452], [7.106, 7.658, 5.198], [1.89, 2.014, 1.702], [8.066, 7.288, 2.695], [9.685, 1.498, 1.964]], "Si": [[8.137, 3.04, 7.632], [8.205, 8.077, 4.101], [0.554, 1.964, 6.639], [0.879, 7.674, 5.035], [8.04, 8.546, 9.3], [5.315, 2.631, 7.052], [4.208, 4.988, 9.123], [3.182, 6.416, 3.779], [1.655, 8.172, 2.011], [3.035, 2.598, 7.879], [5.494, 7.213, 5.357], [2.797, 0.603, 2.022], [4.833, 4.916, 1.711], [6.686, 3.072, 2.892], [5.402, 7.699, 8.305], [7.59, 6.468, 1.352], [1.548, 0.556, 9.037], [6.719, 4.386, 5.403], [3.494, 9.146, 0.003], [0.394, 2.058, 0.988], [6.765, 0.144, 3.543], [9.291, 4.399, 10.097]]}}, "structure_relaxed_by_dft": {"cubic_cell_side_angstrom": 10.407, "positions_angstrom": {"La": [[9.093, 9.901, 1.523], [6.111, 1.266, 0.124], [1.179, 7.168, 9.554], [2.288, 3.153, 4.129], [3.386, 9.655, 5.023], [9.024, 6.436, 6.972]], "N": [[3.878, 0.27, 0.779], [2.854, 7.965, 0.822], [7.803, 4.361, 6.698], [4.407, 7.531, 4.17], [4.284, 3.671, 8.051], [1.757, 7.255, 3.446]], "O": [[6.611, 10.344, 1.938], [6.876, 1.726, 3.798], [2.271, 9.551, 9.22], [0.27, 8.168, 1.29], [9.367, 2.216, 7.183], [5.597, 3.171, 5.604], [4.74, 8.824, 9.316], [5.779, 5.679, 5.614], [8.284, 3.414, 9.285], [4.964, 7.972, 6.73], [0.721, 1.697, 5.089], [2.532, 1.811, 9.146], [0.441, 0.834, 10.251], [1.673, 8.388, 5.914], [1.896, 9.863, 2.565], [9.89, 5.454, 9.024], [8.095, 9.721, 3.822], [6.198, 5.953, 1.612], [0.433, 6.026, 5.755], [7.34, 4.224, 3.921], [0.874, 0.573, 7.558], [3.969, 1.578, 6.896], [6.643, 2.125, 7.803], [5.182, 3.648, 2.65], [4.671, 4.386, 0.154], [5.604, 9.98, 4.592], [7.863, 10.095, 9.807], [3.612, 5.634, 2.247], [0.106, 3.505, 0.334], [1.627, 3.024, 7.021], [8.646, 5.27, 0.923], [2.969, 5.144, 4.677], [9.733, 7.991, 4.724], [7.192, 2.772, 1.407], [7.009, 8.015, 8.222], [5.202, 6.222, 8.746], [7.795, 7.683, 0.277], [2.664, 5.527, 9.132], [9.509, 8.224, 8.687], [3.498, 1.222, 3.469], [7.182, 7.651, 5.216], [1.912, 2.063, 1.69], [8.165, 7.281, 2.74], [9.762, 1.554, 2.036]], "Si": [[8.075, 3.058, 7.694], [8.261, 8.133, 4.117], [0.443, 1.864, 6.636], [0.882, 7.367, 4.968], [8.078, 8.574, 9.321], [5.26, 2.639, 7.066], [4.16, 5.018, 9.129], [3.271, 6.388, 3.689], [1.728, 8.266, 2.035], [2.971, 2.613, 7.825], [5.542, 7.245, 5.328], [2.886, 0.717, 2.058], [4.929, 4.935, 1.661], [6.73, 3.068, 2.907], [5.4, 7.752, 8.286], [7.693, 6.497, 1.381], [1.5, 0.551, 9.042], [6.705, 4.376, 5.429], [3.517, 9.236, 10.388], [0.419, 2.062, 0.99], [6.636, 0.146, 3.551], [9.309, 4.411, 10.099]]}}, "run_times": ["a learned potential's quench at 7 K/ps in LAMMPS, 4 melts to a run, 4 runs (398 atoms): 4,233 to 5,279 s each on 4 vCPUs (AMD EPYC).", "a learned potential's quench of 6 small cells in LAMMPS (78 atoms): 196 s on 4 vCPUs (AMD EPYC).", "r²SCAN relaxation, 6 runs (78 atoms): 27 to 103 s each on 16 vCPUs (Intel Xeon).", "r²SCAN single point, 6 runs (78 atoms): 8 to 17 s each on 16 vCPUs (Intel Xeon).", "HSE06 single point, 6 runs (78 atoms): 17 to 45 s each on 16 vCPUs (Intel Xeon)."]}